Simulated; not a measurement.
{"material": "Pm-3m K₃AuO(110) on F-43m SiC(110)", "family": "junctions of semiconductors and insulators", "design": {"substrate": "SiC", "film": "K3AuO", "fit": 1}, "method": "One abrupt interface between two stoichiometric slabs in vacuum, at 0 K, with the film strained to the substrate. Indices are on the axes of each space group's standard setting. Each crystal was relaxed beforehand in r²SCAN+rVV10 in VASP. The learned potential PET-MAD ranked its faces and endings, and with D3 chose the arrangement, and but for magnetic metals and some other magnets set the film's thinning and inner displacements and each slab's far face, which DFT holds as they are. r²SCAN+rVV10 in our DFT code (PAW, 480 eV, dipole correction) relaxed up to 6 Å on each side of the interface, and the same atoms of each slab alone, for up to three pairs of endings. The values are those of the pair with the highest work of separation less the cost of its two cuts, which is the potential's less what the bare slabs gain in DFT. Band edges are those of the unstrained bulk crystals in HSE06, plus any spin–orbit shift from r²SCAN in VASP, lined up by the atoms' potentials in each slab's middle, and followed to the interface along any field there.", "check_against_measurements": {"summary": "The valence offsets were compared with published measurements on 103 pairs, whatever face was measured, and the conduction offsets on 40, many of them derived from measured gaps. They were 0.91 and 0.93 eV off (root mean square). Half of the valence offsets were within 0.38 eV, but 19 missed by over 1 eV, and the worst by 3.9 eV. Sorted afterwards, those with a face that is said to be made neutral by a partly filled plane, or with a warning of a field, did no better than predicting no change, and those with a gap of over 6 eV were about 1.2 eV off. The work and the dipole are unchecked. About a fifth of the library was added after this comparison: most of its magnets, ordered alloys and semimetals, every crystal of over 24 atoms, and those with Pr, Nd or a noble gas.", "properties": {"valence offset": {"bar": "missed, with a mean error in a change of 0.92 eV, against a bar of 0.35 and 1.76 for predicting no change", "least_change_taken_as_resolved": "0.95 eV"}, "conduction offset": {"bar": "missed, with a mean error in a change of 0.70 eV, against a bar of 0.35 and 1.42 for predicting no change", "least_change_taken_as_resolved": "0.95 eV"}}}, "known_limit": "Our DFT code often warns that a k-mesh, which is shifted off Γ, lacks the crystal's symmetry. For 107 bulk crystals with that warning, the HSE06 gaps were within 0.1 eV of VASP's. Its effect on the slabs is untested.", "warnings": ["Nothing tests how far the two crystals would react in time, or whether this interface could be grown. Other faces, endings or oxygen contents can give very different values."], "caution": "Some of these results are doubtful; see the notes after them.", "substrate": {"formula": "SiC", "space_group": "F-43m", "lattice_lengths_A": [4.35, 4.35, 4.35], "face": "(110)", "cells_in_the_ending": 1, "outer_planes_before_relaxing": "SiC, SiC at 1.5 Å", "on_the_relaxed_bare_face": "each element's outermost atom lies at a depth of 0.0 Å for C and 0.2 Å for Si", "hse06_gap_eV": 2.22, "r2scan_rvv10_gap_without_spin_orbit_coupling_eV": 1.68, "spin_orbit_coupling_included": false, "bare_ionisation_energy_eV": 6.72, "bare_electron_affinity_eV": 4.49}, "film": {"formula": "K3AuO", "space_group": "Pm-3m", "lattice_lengths_A": [5.185, 5.185, 5.185], "face": "(110)", "cells_in_the_ending": 1, "outer_planes_before_relaxing": "K, KAuO at 1.8 Å (the cut goes through a plane of K₂, and leaves it partly filled, with K)", "on_the_relaxed_bare_face": "each element's outermost atom lies at a depth of 0.0 Å for K, 1.4 Å for O and 1.5 Å for Au", "note": "The lattice lengths are the unstrained crystal's, and the bare levels the strained film's.", "hse06_gap_eV": 1.41, "r2scan_rvv10_gap_without_spin_orbit_coupling_eV": 0.65, "spin_orbit_coupling_included": true, "bare_ionisation_energy_eV": 2.48, "bare_electron_affinity_eV": 1.07}, "fit": "1 cell of K₃AuO(110) on 3 of SiC(110), with [001] along [1-1-2], in 40.1 Å² and 102 atoms; the film is strained by +2.8% and +2.8% in the plane and −1.9% along its normal", "values": {"valence_offset_eV": -0.65, "conduction_offset_eV": -1.47, "work_of_separation_J_per_m2": 1.76, "shortest_distance_across_A": 1.66, "interface_dipole_eV": -4.89, "alignment": "staggered (type II), with the lower conduction edge in K₃AuO and the higher valence edge in SiC"}, "standard_errors": {}, "definitions": {"valence_offset_eV": "The film's valence edge less the substrate's.", "conduction_offset_eV": "The film's conduction edge less the substrate's.", "work_of_separation_J_per_m2": "The energy to part the interface into two relaxed slabs, with the film still strained.", "shortest_distance_across_A": "The shortest distance between an atom of the substrate and one of the film.", "interface_dipole_eV": "How far joining raises the film's levels against the substrate's, from where a common vacuum level puts them."}, "search": ["the learned potential PET-MAD, with D3's dispersion, relaxed 32 placings, and has a work of separation of 1.93 J/m² for this one", "SiC ends, before relaxing and in one cell of its face, in SiC, SiC at 1.5 Å", "K₃AuO ends, before relaxing and in one cell of its face, in K, KAuO at 1.8 Å (the cut goes through a plane of K₂, and leaves it partly filled, with K)"], "other_endings": [], "bonding": "shortest distance across 1.66 Å (O–Si, the film's atom first); contacts within 1.17 times their covalent radii and 0.7 Å of both atoms' shortest: O–Si 2.5 per nm² at 1.66 Å, Au–Si 2.5 per nm² at 2.47 Å, K–C 7.5 per nm² at 2.57–3.11 Å, K–Si 2.5 per nm² at 3.14 Å", "structure": {"cell_A": [[3.076, 4.35, 0.0], [-6.152, 4.35, 0.0], [0.0, 0.0, 51.2]], "symbols": "Si C Si C Si C Si C Si C Si C Si C Si C Si C Si C Si C Si C Si C Si C Si C Si C Si C Si C Si C Si C Si C Si C Si C Si C Si C Si C Si C Si C Si C Si C Si C Si C Si C Si C Si C Si C K K Au O K K K Au O K K K Au O K K K Au O K K K Au O K K K Au O K", "substrate_atoms": 72, "positions_from_the_learned_potential_A": [[-1.54, 6.3, 6.78], [-3.08, 5.48, 6.54], [-3.08, 4.35, 8.01], [-4.62, 3.29, 8.05], [-1.54, 6.52, 9.62], [-3.08, 5.43, 9.59], [-3.08, 4.35, 11.13], [-4.62, 3.27, 11.14], [-1.54, 6.53, 12.67], [-3.08, 5.44, 12.67], [-3.08, 4.35, 14.21], [-1.54, 7.61, 14.21], [-1.54, 6.53, 15.75], [-3.08, 5.44, 15.75], [-3.08, 4.35, 17.28], [-1.54, 7.61, 17.28], [-1.53, 6.52, 18.82], [-3.08, 5.45, 18.8], [-3.08, 4.35, 20.31], [-1.53, 7.61, 20.34], [-1.52, 6.49, 21.9], [-3.09, 5.48, 21.86], [-3.08, 4.08, 23.04], [-4.62, 3.29, 23.33], [-4.62, 6.3, 6.78], [-0.0, 1.13, 6.54], [-0.0, 0.0, 8.01], [1.54, 3.29, 8.05], [-4.62, 6.52, 9.62], [-0.0, 1.08, 9.59], [-0.0, 0.0, 11.13], [1.54, 3.27, 11.14], [-4.61, 6.53, 12.67], [0.0, 1.09, 12.67], [-6.15, 4.35, 14.21], [1.54, 3.26, 14.21], [1.54, 2.18, 15.75], [0.0, 1.09, 15.75], [-6.15, 4.35, 17.28], [1.54, 3.26, 17.28], [1.54, 2.19, 18.84], [0.01, 1.09, 18.82], [-6.14, 4.35, 20.36], [1.54, 3.27, 20.37], [1.53, 2.22, 21.97], [0.01, 1.12, 21.89], [-3.08, 8.59, 23.29], [1.55, 3.29, 23.48], [-1.54, 1.95, 6.78], [-0.0, 5.48, 6.54], [-0.0, 4.35, 8.01], [-1.54, 3.29, 8.05], [-1.54, 2.17, 9.62], [-0.0, 5.43, 9.59], [-0.0, 4.35, 11.13], [-1.54, 3.27, 11.14], [-1.54, 2.18, 12.67], [0.0, 5.44, 12.67], [0.0, 4.35, 14.21], [-1.54, 3.26, 14.21], [-1.54, 2.18, 15.75], [0.0, 5.44, 15.75], [0.0, 4.35, 17.28], [-1.54, 3.26, 17.28], [-1.54, 2.17, 18.82], [0.0, 5.43, 18.83], [-0.0, 4.35, 20.4], [-1.54, 3.25, 20.34], [-1.55, 2.16, 21.91], [0.01, 5.42, 21.97], [-0.01, 4.28, 23.62], [-1.53, 3.31, 23.32], [1.46, 3.42, 44.66], [-4.32, 4.25, 43.25], [-1.26, 2.08, 43.12], [-3.1, 6.64, 43.23], [-1.35, 5.41, 41.7], [1.72, 3.23, 41.25], [-1.51, 2.25, 39.68], [-4.58, 4.43, 39.68], [0.03, 4.43, 39.68], [1.57, 3.34, 37.88], [-1.51, 5.52, 37.88], [-4.58, 4.43, 36.08], [-1.51, 2.25, 36.08], [-3.04, 6.6, 36.08], [-1.51, 5.52, 34.28], [1.57, 3.34, 34.28], [-1.51, 2.25, 32.48], [-4.58, 4.43, 32.48], [0.03, 4.43, 32.48], [1.57, 3.34, 30.68], [-1.51, 5.52, 30.68], [-4.66, 4.5, 28.75], [-1.37, 2.22, 29.01], [-2.9, 6.49, 28.47], [-0.95, 5.23, 27.65], [1.54, 3.48, 26.9], [-2.0, 2.65, 25.77], [0.61, 0.88, 25.42], [-0.2, 4.93, 25.13], [-2.54, 6.24, 25.34]], "relaxed_positions_A": [[-1.54, 6.3, 6.78], [-3.08, 5.48, 6.54], [-3.08, 4.35, 8.01], [-4.62, 3.29, 8.05], [-1.54, 6.52, 9.62], [-3.08, 5.43, 9.59], [-3.08, 4.35, 11.13], [-4.62, 3.27, 11.14], [-1.54, 6.53, 12.67], [-3.08, 5.44, 12.67], [-3.08, 4.35, 14.21], [-1.54, 7.61, 14.21], [-1.54, 6.53, 15.75], [-3.08, 5.44, 15.75], [-3.08, 4.35, 17.28], [-1.54, 7.61, 17.28], [-1.53, 6.52, 18.82], [-3.08, 5.45, 18.81], [-3.07, 4.34, 20.32], [-1.53, 7.6, 20.35], [-1.51, 6.49, 21.91], [-3.08, 5.48, 21.88], [-3.07, 4.1, 23.05], [-4.61, 3.3, 23.35], [-4.62, 6.3, 6.78], [-0.0, 1.13, 6.54], [-0.0, 0.0, 8.01], [1.54, 3.29, 8.05], [-4.62, 6.52, 9.62], [-0.0, 1.08, 9.59], [-0.0, 0.0, 11.13], [1.54, 3.27, 11.14], [-4.61, 6.53, 12.67], [0.0, 1.09, 12.67], [-6.15, 4.35, 14.21], [1.54, 3.26, 14.21], [1.54, 2.18, 15.75], [0.0, 1.09, 15.75], [-6.15, 4.35, 17.28], [1.54, 3.26, 17.28], [1.53, 2.19, 18.84], [0.0, 1.09, 18.82], [-6.15, 4.35, 20.36], [1.54, 3.26, 20.38], [1.53, 2.21, 21.97], [0.0, 1.12, 21.9], [-3.08, 8.58, 23.27], [1.55, 3.28, 23.5], [-1.54, 1.95, 6.78], [-0.0, 5.48, 6.54], [-0.0, 4.35, 8.01], [-1.54, 3.29, 8.05], [-1.54, 2.17, 9.62], [-0.0, 5.43, 9.59], [-0.0, 4.35, 11.13], [-1.54, 3.27, 11.14], [-1.54, 2.18, 12.67], [0.0, 5.44, 12.67], [0.0, 4.35, 14.21], [-1.54, 3.26, 14.21], [-1.54, 2.18, 15.75], [0.0, 5.44, 15.75], [0.0, 4.35, 17.28], [-1.54, 3.26, 17.28], [-1.54, 2.17, 18.83], [0.0, 5.43, 18.84], [-0.0, 4.35, 20.41], [-1.54, 3.25, 20.35], [-1.55, 2.16, 21.92], [0.01, 5.42, 21.98], [-0.01, 4.28, 23.61], [-1.54, 3.3, 23.35], [1.48, 3.44, 44.67], [-4.3, 4.27, 43.26], [-1.24, 2.1, 43.13], [-3.08, 6.66, 43.25], [-1.33, 5.42, 41.72], [1.74, 3.25, 41.26], [-1.48, 2.27, 39.69], [-4.56, 4.45, 39.69], [0.05, 4.45, 39.69], [1.59, 3.36, 37.89], [-1.48, 5.54, 37.89], [-4.56, 4.45, 36.09], [-1.48, 2.27, 36.09], [-3.02, 6.62, 36.09], [-1.48, 5.54, 34.3], [1.59, 3.36, 34.3], [-1.48, 2.27, 32.5], [-4.56, 4.45, 32.5], [0.05, 4.45, 32.5], [1.59, 3.36, 30.7], [-1.48, 5.54, 30.7], [-4.7, 4.55, 28.7], [-1.4, 2.24, 29.09], [-2.91, 6.55, 28.62], [-1.02, 5.25, 27.67], [1.56, 3.53, 26.87], [-2.01, 2.63, 25.79], [0.65, 0.94, 25.42], [-0.19, 4.9, 25.14], [-2.52, 6.21, 25.31]], "largest_force_eV_per_A": 0.021}, "notes_on_the_results": {"warnings": ["Alone, the slab of SiC has states deep in its gap, as a face that isn't fully reconstructed does. Its bare levels, the dipole and the work may therefore be far from a real surface's, and so may the line-up where the crystals hardly bond.", "The slab of K₃AuO carries a field, by which its levels are put 0.15 eV lower at the interface than in its middle. The values are less sure for that.", "K₃AuO's bare levels, and so the dipole, are those of its partly filled plane, and may be far from a real surface's. So may the line-up, where the crystals hardly bond.", "The joined cell has rearranged, moving an atom of K in K₃AuO by 2.2 Å, and another search could end elsewhere."]}, "run_times": ["structure search with the learned potential PET-MAD and D3 (102 atoms): 377 s on 16 vCPUs (AMD EPYC).", "r²SCAN+rVV10 potentials and edges of a bulk crystal in our DFT code, 2 runs (2 to 5 atoms): 5 to 6 s each on 16 vCPUs (AMD EPYC, Intel Xeon).", "HSE06 band edges of a bulk crystal in our DFT code, 2 runs (2 to 5 atoms): 5 to 8 s each on 16 vCPUs (AMD EPYC, Intel Xeon).", "r²SCAN+rVV10 relaxation of a slab in our DFT code, 3 runs (30 to 102 atoms): 46 to 342 s each on 16 vCPUs (AMD EPYC, Intel Xeon).", "r²SCAN+rVV10 single point of a slab in our DFT code, 3 runs (30 to 102 atoms): 23 to 239 s each on 16 vCPUs (AMD EPYC, Intel Xeon)."]}